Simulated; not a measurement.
{"formula": "Ca4Pd3Ag", "space_group": "Pmm2", "property": "Bader charges", "method": {"name": "r²SCAN, with Bader's analysis of the density", "program": "our DFT code", "known_error": "In our tests on over 100 crystals, our DFT code's and VASP's mean charges of an element differed by 0.01 e in the median, and by about 0.3 e at most, in perchlorates, where our DFT code's match a calculation with all the electrons."}, "notes": ["A Bader charge is not an oxidation state: in a salt it's usually smaller, and in an alloy it also counts how the atoms share the space.", "Our own script averages the atoms' charges, and gives any maximum of the density on a bond between two like atoms of a non-metal or metalloid to those atoms.", "Electrons between the atoms, as in an electride, count as an atom's unless the density has a maximum there."], "values": {"mean_charges_e": {"Ca": 1.35, "Pd": -1.43, "Ag": -1.11}, "mean_basin_volumes_Å3": {"Ca": 15.0, "Pd": 33.2, "Ag": 32.8}}, "structure": {"cell": {"a": 3.972, "b": 4.441, "c": 10.898}, "sites": [["Ca", "1a", 0, 0, 0], ["Ca", "1b", 0, 0.5, 0.2941], ["Ca", "1c", 0.5, 0, 0.5074], ["Ca", "1d", 0.5, 0.5, 0.7749], ["Pd", "1a", 0, 0, 0.7216], ["Pd", "1b", 0, 0.5, 0.5675], ["Pd", "1c", 0.5, 0, 0.2208], ["Ag", "1d", 0.5, 0.5, 0.0712]], "relaxed_in": "r²SCAN", "starting_structure": "a guess, made by putting other elements into a known structure and scaling its cell"}, "ground_state": {"method": "r²SCAN", "program": "our DFT code", "energy_above_hull_meV_per_atom": 6, "magnetic_order": "none"}, "run_times": {"this_property": ["Our DFT code, r²SCAN single point with Bader charges (8 atoms, 432 k-points): 50 s on 4 vCPUs (Intel Xeon)."]}}